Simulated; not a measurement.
{"solid": "V3P", "about": "A crystal that was calculated as a possible film or rival in conductors' atomic layer deposition. It may be unstable, or no solid at these temperatures. It was relaxed from a database's structure, with no shaking. No other forms were searched, so this needn't be the lowest or the usual one.", "method": "Plane-wave PAW DFT, with no Hubbard U or spin–orbit coupling. rev-vdW-DF2 made the structures, and the other functionals are single points on those. Each energy had a search for lower electronic states, and is extrapolated to no smearing. optB88-vdW is close kin to rev-vdW-DF2, so their agreement shows little, and RPBE has no dispersion, which leaves layered and molecular crystals strained or unbound. Every functional's thermal terms come from rev-vdW-DF2's harmonic phonons (by phonopy), at a fixed volume, with no electronic, magnetic or configurational entropy. Melting, sublimation and other changes of phase are ignored.", "lab_check": "This sort of solid hasn't been checked against measurements here.", "formation_in_eV_an_atom": {"from": "solid V and black phosphorus", "static_energy": {"rev-vdW-DF2": -0.672, "r²SCAN+rVV10": -0.751, "optB88-vdW": -0.635, "RPBE": -0.668}, "agreement_on_that": "The methods agree on the sign, and range over 0.12 eV an atom, or 17% of their mean.", "enthalpy_at_298_K": {"rev-vdW-DF2": -0.667, "r²SCAN+rVV10": -0.746, "optB88-vdW": -0.63, "RPBE": -0.663}, "free_energy_at_200_°C": {"rev-vdW-DF2": -0.633, "r²SCAN+rVV10": -0.712, "optB88-vdW": -0.596, "RPBE": -0.629}, "free_energy_at_300_°C": {"rev-vdW-DF2": -0.625, "r²SCAN+rVV10": -0.704, "optB88-vdW": -0.588, "RPBE": -0.621}, "free_energy_at_400_°C": {"rev-vdW-DF2": -0.618, "r²SCAN+rVV10": -0.696, "optB88-vdW": -0.58, "RPBE": -0.613}}, "in_rev-vdW-DF2": {"space_group": "P4_2/n (86)", "volume_in_Å³_an_atom": 12.74, "shortest_distances_in_Å": {"P–V": 2.356, "V–V": 2.28}, "structure": {"cell": {"a_Å": 9.291, "b_Å": 9.291, "c_Å": 4.722, "alpha": 90.0, "beta": 90.0, "gamma": 90.0}, "fractional_positions": "V 0.8517 0.0097 0.2625; V 0.4903 0.3517 0.7625; V 0.5097 0.6483 0.7625; V 0.1483 0.9903 0.2625; V 0.6483 0.4903 0.2375; V 0.0097 0.1483 0.7375; V 0.9903 0.8517 0.7375; V 0.3517 0.5097 0.2375; V 0.8032 0.2844 0.9917; V 0.2156 0.3032 0.4917; V 0.7844 0.6968 0.4917; V 0.1968 0.7156 0.9917; V 0.6968 0.2156 0.5083; V 0.2844 0.1968 0.0083; V 0.7156 0.8032 0.0083; V 0.3032 0.7844 0.5083; V 0.4175 0.9092 0.0169; V 0.5908 0.9175 0.5169; V 0.4092 0.0825 0.5169; V 0.5825 0.0908 0.0169; V 0.0825 0.5908 0.4831; V 0.9092 0.5825 0.9831; V 0.0908 0.4175 0.9831; V 0.9175 0.4092 0.4831; P 0.2919 0.5192 0.7355; P 0.9808 0.7919 0.2355; P 0.0192 0.2081 0.2355; P 0.7081 0.4808 0.7355; P 0.2081 0.9808 0.7645; P 0.5192 0.7081 0.2645; P 0.4808 0.2919 0.2645; P 0.7919 0.0192 0.7645"}, "phonons": {"atoms_in_the_supercell": 64, "highest_in_cm⁻¹_with_no_LO–TO_splitting": 467, "zero_point_energy_in_eV_an_atom": 0.05, "entropy_at_298_K_in_J/K_a_mole_of_formula_units": 89.5}}, "run_times": ["rev-vdW-DF2 relaxation of a crystal (32 atoms): 24 s on 16 vCPUs (AMD EPYC).", "rev-vdW-DF2 single point, with a search for lower electronic states (32 atoms): 90 s on 16 vCPUs (Intel Xeon).", "r²SCAN+rVV10 single point, with a search for lower electronic states (32 atoms): 249 s on 16 vCPUs (Intel Xeon).", "optB88-vdW single point, with a search for lower electronic states (32 atoms): 195 s on 16 vCPUs (Intel Xeon).", "RPBE single point, with a search for lower electronic states (32 atoms): 64 s on 16 vCPUs (AMD EPYC).", "rev-vdW-DF2 forces for phonopy's finite displacements, in the DFT code (64 atoms): 652 s on 16 vCPUs (AMD EPYC)."]}